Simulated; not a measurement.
{"material": "P-4m2 AlInP₂(112) [zincblende (110)] on Cmcm InI(010)", "family": "junctions of semiconductors and insulators", "design": {"substrate": "InI", "film": "AlInP2", "fit": 1}, "method": "One abrupt interface between two stoichiometric slabs in vacuum, at 0 K, with the film strained to the substrate. Indices are on the axes of each space group's standard setting. Each crystal was relaxed beforehand in r²SCAN+rVV10 in VASP. The learned potential PET-MAD ranked its faces and endings, and with D3 chose the arrangement, and but for magnetic metals and some other magnets set the film's thinning and inner displacements and each slab's far face, which DFT holds as they are. r²SCAN+rVV10 in our DFT code (PAW, 480 eV, dipole correction) relaxed up to 6 Å on each side of the interface, and the same atoms of each slab alone, for up to three pairs of endings. The values are those of the pair with the highest work of separation less the cost of its two cuts, which is the potential's less what the bare slabs gain in DFT. Band edges are those of the unstrained bulk crystals in HSE06, plus any spin–orbit shift from r²SCAN in VASP, lined up by the atoms' potentials in each slab's middle, and followed to the interface along any field there.", "check_against_measurements": {"summary": "The valence offsets were compared with published measurements on 103 pairs, whatever face was measured, and the conduction offsets on 40, many of them derived from measured gaps. They were 0.91 and 0.93 eV off (root mean square). Half of the valence offsets were within 0.38 eV, but 19 missed by over 1 eV, and the worst by 3.9 eV. Sorted afterwards, those with a face that is said to be made neutral by a partly filled plane, or with a warning of a field, did no better than predicting no change, and those with a gap of over 6 eV were about 1.2 eV off. The work and the dipole are unchecked. About a fifth of the library was added after this comparison: most of its magnets, ordered alloys and semimetals, every crystal of over 24 atoms, and those with Pr, Nd or a noble gas.", "properties": {"valence offset": {"bar": "missed, with a mean error in a change of 0.92 eV, against a bar of 0.35 and 1.76 for predicting no change", "least_change_taken_as_resolved": "0.95 eV"}, "conduction offset": {"bar": "missed, with a mean error in a change of 0.70 eV, against a bar of 0.35 and 1.42 for predicting no change", "least_change_taken_as_resolved": "0.95 eV"}}}, "known_limit": "Our DFT code often warns that a k-mesh, which is shifted off Γ, lacks the crystal's symmetry. For 107 bulk crystals with that warning, the HSE06 gaps were within 0.1 eV of VASP's. Its effect on the slabs is untested.", "warnings": ["AlInP₂ is a small ordered cell, which stands for a crystal whose mixed atoms are usually disordered. Its gap and band edges may differ from a random one's by a few tenths of an eV.", "Nothing tests how far the two crystals would react in time, or whether this interface could be grown. Other faces, endings or oxygen contents can give very different values."], "caution": "Some of these results are doubtful; see the notes after them.", "substrate": {"formula": "InI", "space_group": "Cmcm", "lattice_lengths_A": [4.852, 12.628, 4.711], "face": "(010)", "cells_in_the_ending": 1, "outer_planes_before_relaxing": "In, I at 0.6 Å", "on_the_relaxed_bare_face": "each element's outermost atom lies at a depth of 0.0 Å for In and 0.6 Å for I", "hse06_gap_eV": 1.42, "r2scan_rvv10_gap_without_spin_orbit_coupling_eV": 1.26, "spin_orbit_coupling_included": true, "bare_ionisation_energy_eV": 4.69, "bare_electron_affinity_eV": 3.28}, "film": {"formula": "AlInP2", "space_group": "P-4m2", "lattice_lengths_A": [4.0, 4.0, 5.688], "face": "(112)", "cells_in_the_ending": 1, "outer_planes_before_relaxing": "AlInP₂, AlInP₂ at 2.1 Å", "on_the_relaxed_bare_face": "each element's outermost atom lies at a depth of 0.0 Å for P, 0.7 Å for In and 0.8 Å for Al", "note": "The lattice lengths are the unstrained crystal's, and the bare levels the strained film's.", "hse06_gap_eV": 2.19, "r2scan_rvv10_gap_without_spin_orbit_coupling_eV": 1.84, "spin_orbit_coupling_included": true, "bare_ionisation_energy_eV": 5.85, "bare_electron_affinity_eV": 3.67}, "fit": "3 cells of AlInP₂(112) on 6 of InI(010), with [20-1] along [100], in 137.1 Å² and 204 atoms; the film is strained by +1.9% and −1.1% in the plane and −0.3% along its normal", "values": {"valence_offset_eV": -0.46, "conduction_offset_eV": 0.31, "work_of_separation_J_per_m2": 0.5, "shortest_distance_across_A": 2.64, "interface_dipole_eV": 0.7, "alignment": "straddling (type I), with the lower conduction edge in InI and the higher valence edge in InI"}, "standard_errors": {}, "definitions": {"valence_offset_eV": "The film's valence edge less the substrate's.", "conduction_offset_eV": "The film's conduction edge less the substrate's.", "work_of_separation_J_per_m2": "The energy to part the interface into two relaxed slabs, with the film still strained.", "shortest_distance_across_A": "The shortest distance between an atom of the substrate and one of the film.", "interface_dipole_eV": "How far joining raises the film's levels against the substrate's, from where a common vacuum level puts them."}, "search": ["the learned potential PET-MAD, with D3's dispersion, relaxed 32 placings, and has a work of separation of 0.47 J/m² for this one", "InI ends, before relaxing and in one cell of its face, in In, I at 0.6 Å", "AlInP₂ ends, before relaxing and in one cell of its face, in AlInP₂, AlInP₂ at 2.1 Å", "AlInP₂'s indices are on its ordered cell's axes, and its (112) is the (110) face of its parent zincblende"], "other_endings": [], "bonding": "shortest distance across 2.64 Å (P–In, the film's atom first); contacts within 1.17 times their covalent radii and 0.7 Å of both atoms' shortest: P–In 2.9 per nm² at 2.64–2.72 Å, Al–In 0.7 per nm² at 2.73 Å, Al–I 0.7 per nm² at 2.74 Å, In–In 2.2 per nm² at 2.89–2.94 Å", "structure": {"cell_A": [[0.0, 9.704, 0.0], [-14.133, 0.0, 0.0], [0.0, 0.0, 56.0]], "symbols": "In I I In In I I In In I I In In I I In In I I In In I I In In I I In In I I In In I I In In I I In In I I In In I I In In I I In In I I In In I I In In I I In In I I In In I I In In I I In In I I In In I I In In I I In In I I In In I I In P In Al P P In Al P P In Al P P In Al P P In Al P P In Al P P In Al P P In Al P P In Al P P In Al P P In Al P P In Al P P In Al P P In Al P P In Al P P In Al P P In Al P P In Al P P In Al P P In Al P P In Al P P In Al P P In Al P P In Al P P In Al P P In Al P P In Al P", "substrate_atoms": 96, "positions_from_the_learned_potential_A": [[-8.24, 4.85, 7.09], [-5.88, 2.43, 7.67], [-8.24, 0.0, 10.3], [-5.9, 2.42, 10.88], [-8.24, 2.43, 13.4], [-5.89, 4.85, 13.99], [-8.24, 2.43, 16.6], [-5.89, 0.0, 17.19], [-8.24, 4.85, 19.71], [-5.89, 2.43, 20.3], [-8.24, 0.0, 22.92], [-5.89, 2.43, 23.51], [-8.34, 2.26, 25.86], [-6.06, 4.72, 26.98], [-7.95, 2.85, 30.3], [-6.27, 0.0, 30.06], [-8.24, 9.7, 7.09], [-5.88, 7.28, 7.67], [-8.24, 4.85, 10.3], [-5.9, 7.27, 10.88], [-8.24, 7.28, 13.4], [-5.89, 9.7, 13.99], [-8.24, 7.28, 16.6], [-5.89, 4.85, 17.19], [-8.24, 9.7, 19.71], [-5.89, 7.28, 20.3], [-8.24, 4.85, 22.92], [-5.89, 7.28, 23.51], [-8.27, 7.3, 25.98], [-5.95, 0.13, 26.61], [-8.13, 7.43, 29.25], [-5.8, 5.59, 29.79], [-3.52, 4.85, 7.09], [-1.17, 2.43, 7.67], [-3.53, 0.0, 10.3], [-1.18, 2.42, 10.88], [-3.53, 2.43, 13.4], [-1.18, 4.85, 13.99], [-3.53, 2.43, 16.6], [-1.18, 0.0, 17.19], [-3.53, 4.85, 19.71], [-1.18, 2.43, 20.3], [-3.53, 0.0, 22.92], [-1.18, 2.43, 23.51], [-3.46, 2.26, 25.99], [-1.09, 4.85, 26.53], [-3.18, 2.97, 29.18], [-3.8, 0.99, 31.18], [-3.52, 9.7, 7.09], [-1.17, 7.28, 7.67], [-3.53, 4.85, 10.3], [-1.18, 7.27, 10.88], [-3.53, 7.28, 13.4], [-1.18, 9.7, 13.99], [-3.53, 7.28, 16.6], [-1.18, 4.85, 17.19], [-3.53, 9.7, 19.71], [-1.18, 7.28, 20.3], [-3.53, 4.85, 22.92], [-1.18, 7.28, 23.51], [-3.49, 7.22, 25.97], [-1.32, 9.61, 26.54], [-3.58, 7.41, 29.04], [-1.23, 4.69, 31.1], [-12.95, 4.85, 7.09], [-10.59, 2.43, 7.67], [-12.95, 0.0, 10.3], [-10.61, 2.42, 10.88], [-12.96, 2.43, 13.4], [-10.6, 4.85, 13.99], [-12.96, 2.43, 16.6], [-10.6, 0.0, 17.19], [-12.96, 4.85, 19.71], [-10.6, 2.43, 20.3], [-12.96, 0.0, 22.92], [-10.6, 2.43, 23.51], [-12.94, 2.17, 26.09], [-10.59, 4.83, 26.59], [-13.03, 1.77, 29.24], [-12.26, 9.27, 31.03], [-12.95, 9.7, 7.09], [-10.59, 7.28, 7.67], [-12.95, 4.85, 10.3], [-10.61, 7.27, 10.88], [-12.96, 7.28, 13.4], [-10.6, 9.7, 13.99], [-12.96, 7.28, 16.6], [-10.6, 4.85, 17.19], [-12.96, 9.7, 19.71], [-10.6, 7.28, 20.3], [-12.96, 4.85, 22.92], [-10.6, 7.28, 23.51], [-12.95, 7.05, 26.12], [-10.43, 9.66, 26.71], [-13.43, 6.79, 29.74], [-10.74, 4.53, 30.13], [-5.09, 2.93, 48.91], [-14.13, 2.07, 48.22], [-7.09, 1.99, 48.18], [-7.15, 9.45, 48.75], [-3.94, 9.43, 46.72], [-3.88, 2.25, 46.75], [-6.22, 8.72, 46.69], [-6.2, 6.36, 46.52], [-7.46, 9.45, 44.75], [-2.66, 8.74, 44.62], [-0.33, 2.25, 44.61], [-4.97, 3.11, 44.58], [-1.59, 2.99, 42.74], [-6.22, 8.74, 42.65], [-3.87, 2.26, 42.64], [-3.83, 9.6, 42.56], [-5.11, 3.0, 40.74], [-0.33, 2.28, 40.65], [-2.69, 8.74, 40.64], [-7.35, 9.61, 40.56], [-3.93, 9.48, 38.74], [-3.85, 2.29, 38.65], [-6.22, 8.75, 38.64], [-6.17, 6.38, 38.56], [-7.42, 9.44, 36.7], [-2.68, 8.75, 36.68], [-0.31, 2.31, 36.66], [-5.0, 3.14, 36.57], [-1.58, 3.04, 34.77], [-6.22, 8.71, 34.55], [-3.83, 2.23, 34.72], [-3.78, 9.56, 34.56], [-4.97, 2.79, 32.75], [-5.0, 5.34, 32.54], [-2.44, 8.85, 32.67], [-7.49, 9.58, 32.52], [-9.8, 6.17, 48.91], [-4.7, 5.3, 48.22], [-11.8, 5.23, 48.18], [-11.86, 2.98, 48.75], [-8.65, 2.96, 46.72], [-8.59, 5.49, 46.75], [-10.93, 2.25, 46.69], [-10.91, 9.59, 46.52], [-12.17, 2.98, 44.75], [-7.37, 2.27, 44.62], [-5.04, 5.49, 44.61], [-9.68, 6.34, 44.58], [-6.3, 6.22, 42.74], [-10.93, 2.28, 42.65], [-8.58, 5.5, 42.64], [-8.54, 3.13, 42.56], [-9.83, 6.23, 40.74], [-5.04, 5.52, 40.65], [-7.4, 2.27, 40.64], [-12.06, 3.14, 40.56], [-8.64, 3.01, 38.74], [-8.56, 5.53, 38.65], [-10.93, 2.28, 38.64], [-10.88, 9.62, 38.56], [-12.15, 3.02, 36.74], [-7.39, 2.27, 36.65], [-5.05, 5.51, 36.62], [-9.68, 6.38, 36.53], [-6.24, 6.18, 34.63], [-10.9, 2.28, 34.65], [-8.56, 5.55, 34.57], [-8.52, 3.17, 34.56], [-9.68, 6.14, 32.58], [-9.88, 8.67, 32.59], [-7.27, 2.18, 32.83], [-11.93, 3.23, 32.53], [-0.38, 9.4, 48.91], [-9.41, 8.54, 48.22], [-2.38, 8.46, 48.18], [-2.44, 6.22, 48.75], [-13.36, 6.2, 46.72], [-13.3, 8.72, 46.75], [-1.51, 5.49, 46.69], [-1.49, 3.12, 46.52], [-2.75, 6.21, 44.75], [-12.08, 5.51, 44.62], [-9.76, 8.72, 44.61], [-0.26, 9.58, 44.58], [-11.01, 9.46, 42.74], [-1.51, 5.51, 42.65], [-13.3, 8.73, 42.64], [-13.25, 6.36, 42.56], [-0.4, 9.47, 40.74], [-9.75, 8.75, 40.65], [-12.11, 5.51, 40.64], [-2.64, 6.37, 40.56], [-13.35, 6.24, 38.74], [-13.27, 8.76, 38.65], [-1.5, 5.52, 38.64], [-1.46, 3.15, 38.56], [-2.78, 6.24, 36.77], [-12.09, 5.55, 36.67], [-9.72, 8.75, 36.66], [-0.3, 9.65, 36.58], [-10.96, 9.47, 34.77], [-1.59, 5.58, 34.66], [-13.25, 8.86, 34.69], [-13.32, 6.48, 34.6], [-0.18, 9.59, 32.68], [-0.18, 2.46, 32.72], [-11.74, 5.4, 33.26], [-2.66, 6.47, 32.49]], "relaxed_positions_A": [[-8.24, 4.85, 7.09], [-5.88, 2.43, 7.67], [-8.24, 0.0, 10.3], [-5.9, 2.42, 10.88], [-8.24, 2.43, 13.4], [-5.89, 4.85, 13.99], [-8.24, 2.43, 16.6], [-5.89, 0.0, 17.19], [-8.24, 4.85, 19.71], [-5.89, 2.43, 20.3], [-8.24, 0.0, 22.92], [-5.89, 2.43, 23.51], [-8.35, 2.23, 25.87], [-6.05, 4.74, 27.01], [-7.94, 2.77, 30.24], [-6.27, -0.01, 30.12], [-8.24, 9.7, 7.09], [-5.88, 7.28, 7.67], [-8.24, 4.85, 10.3], [-5.9, 7.27, 10.88], [-8.24, 7.28, 13.4], [-5.89, 9.7, 13.99], [-8.24, 7.28, 16.6], [-5.89, 4.85, 17.19], [-8.24, 9.7, 19.71], [-5.89, 7.28, 20.3], [-8.24, 4.85, 22.92], [-5.89, 7.28, 23.51], [-8.28, 7.3, 25.97], [-5.93, 0.17, 26.71], [-8.1, 7.5, 29.26], [-5.76, 5.61, 29.78], [-3.52, 4.85, 7.09], [-1.17, 2.43, 7.67], [-3.53, 0.0, 10.3], [-1.18, 2.42, 10.88], [-3.53, 2.43, 13.4], [-1.18, 4.85, 13.99], [-3.53, 2.43, 16.6], [-1.18, 0.0, 17.19], [-3.53, 4.85, 19.71], [-1.18, 2.43, 20.3], [-3.53, 0.0, 22.92], [-1.18, 2.43, 23.51], [-3.45, 2.25, 25.96], [-1.08, 4.86, 26.54], [-3.16, 3.02, 29.19], [-3.8, 0.99, 31.13], [-3.52, 9.7, 7.09], [-1.17, 7.28, 7.67], [-3.53, 4.85, 10.3], [-1.18, 7.27, 10.88], [-3.53, 7.28, 13.4], [-1.18, 9.7, 13.99], [-3.53, 7.28, 16.6], [-1.18, 4.85, 17.19], [-3.53, 9.7, 19.71], [-1.18, 7.28, 20.3], [-3.53, 4.85, 22.92], [-1.18, 7.28, 23.51], [-3.47, 7.22, 25.95], [-1.3, 9.62, 26.55], [-3.54, 7.39, 29.03], [-1.27, 4.69, 31.15], [-12.95, 4.85, 7.09], [-10.59, 2.43, 7.67], [-12.95, 0.0, 10.3], [-10.61, 2.42, 10.88], [-12.96, 2.43, 13.4], [-10.6, 4.85, 13.99], [-12.96, 2.43, 16.6], [-10.6, 0.0, 17.19], [-12.96, 4.85, 19.71], [-10.6, 2.43, 20.3], [-12.96, 0.0, 22.92], [-10.6, 2.43, 23.51], [-12.94, 2.14, 26.08], [-10.57, 4.85, 26.59], [-13.05, 1.72, 29.26], [-12.27, 9.28, 31.06], [-12.95, 9.7, 7.09], [-10.59, 7.28, 7.67], [-12.95, 4.85, 10.3], [-10.61, 7.27, 10.88], [-12.96, 7.28, 13.4], [-10.6, 9.7, 13.99], [-12.96, 7.28, 16.6], [-10.6, 4.85, 17.19], [-12.96, 9.7, 19.71], [-10.6, 7.28, 20.3], [-12.96, 4.85, 22.92], [-10.6, 7.28, 23.51], [-12.95, 7.03, 26.04], [-10.46, 9.65, 26.72], [-13.41, 6.69, 29.88], [-10.74, 4.49, 30.11], [-5.09, 2.93, 48.92], [-14.12, 2.07, 48.24], [-7.08, 1.99, 48.19], [-7.15, 9.45, 48.76], [-3.93, 9.43, 46.74], [-3.87, 2.25, 46.77], [-6.22, 8.72, 46.71], [-6.2, 6.36, 46.54], [-7.46, 9.45, 44.77], [-2.66, 8.74, 44.63], [-0.33, 2.25, 44.63], [-4.96, 3.11, 44.6], [-1.58, 2.99, 42.75], [-6.22, 8.74, 42.67], [-3.87, 2.26, 42.65], [-3.82, 9.6, 42.57], [-5.11, 3.0, 40.75], [-0.32, 2.28, 40.67], [-2.69, 8.74, 40.66], [-7.35, 9.61, 40.57], [-3.93, 9.48, 38.75], [-3.85, 2.29, 38.67], [-6.21, 8.75, 38.66], [-6.16, 6.38, 38.57], [-7.41, 9.44, 36.7], [-2.68, 8.75, 36.68], [-0.31, 2.31, 36.67], [-5.0, 3.14, 36.59], [-1.58, 3.03, 34.78], [-6.22, 8.71, 34.55], [-3.83, 2.23, 34.72], [-3.78, 9.56, 34.56], [-4.97, 2.77, 32.74], [-5.01, 5.32, 32.55], [-2.46, 8.87, 32.65], [-7.52, 9.57, 32.54], [-9.8, 6.17, 48.92], [-4.7, 5.3, 48.24], [-11.79, 5.23, 48.19], [-11.86, 2.98, 48.76], [-8.64, 2.96, 46.74], [-8.58, 5.49, 46.77], [-10.93, 2.25, 46.71], [-10.91, 9.59, 46.54], [-12.17, 2.98, 44.77], [-7.37, 2.27, 44.63], [-5.04, 5.49, 44.63], [-9.68, 6.34, 44.6], [-6.3, 6.22, 42.75], [-10.93, 2.28, 42.67], [-8.58, 5.5, 42.65], [-8.53, 3.13, 42.57], [-9.82, 6.23, 40.75], [-5.03, 5.52, 40.67], [-7.4, 2.27, 40.66], [-12.06, 3.14, 40.57], [-8.64, 3.01, 38.75], [-8.56, 5.53, 38.67], [-10.92, 2.28, 38.66], [-10.88, 9.62, 38.57], [-12.15, 3.02, 36.74], [-7.39, 2.27, 36.66], [-5.05, 5.51, 36.63], [-9.68, 6.37, 36.55], [-6.24, 6.17, 34.64], [-10.89, 2.29, 34.64], [-8.56, 5.55, 34.58], [-8.51, 3.17, 34.56], [-9.68, 6.12, 32.58], [-9.9, 8.64, 32.6], [-7.26, 2.16, 32.83], [-11.94, 3.23, 32.54], [-0.38, 9.4, 48.92], [-9.41, 8.54, 48.24], [-2.37, 8.46, 48.19], [-2.44, 6.22, 48.76], [-13.35, 6.2, 46.74], [-13.29, 8.72, 46.77], [-1.51, 5.49, 46.71], [-1.48, 3.12, 46.54], [-2.75, 6.21, 44.77], [-12.08, 5.51, 44.63], [-9.75, 8.72, 44.63], [-0.25, 9.58, 44.6], [-11.01, 9.46, 42.75], [-1.51, 5.51, 42.67], [-13.29, 8.73, 42.65], [-13.24, 6.36, 42.57], [-0.4, 9.47, 40.75], [-9.74, 8.75, 40.67], [-12.11, 5.51, 40.66], [-2.64, 6.37, 40.57], [-13.35, 6.24, 38.75], [-13.27, 8.76, 38.67], [-1.5, 5.52, 38.66], [-1.45, 3.15, 38.57], [-2.77, 6.24, 36.78], [-12.1, 5.55, 36.67], [-9.71, 8.75, 36.66], [-0.3, 9.65, 36.6], [-10.96, 9.47, 34.78], [-1.6, 5.57, 34.65], [-13.26, 8.87, 34.7], [-13.33, 6.48, 34.6], [-0.18, 9.6, 32.69], [-0.19, 2.46, 32.72], [-11.77, 5.41, 33.25], [-2.68, 6.46, 32.5]], "largest_force_eV_per_A": 0.044}, "notes_on_the_results": {"warnings": ["The joined cell has rearranged, moving an atom of In in InI by 3.1 Å, and another search could end elsewhere.", "The crystals have begun to react or mix, and the values include that. These atoms have lost at least half of their shortest bonds to their own crystal, and are bonded to the other: 2 In of InI (from I to P)."]}, "run_times": ["structure search with the learned potential PET-MAD and D3 (204 atoms): 605 s on 16 vCPUs (AMD EPYC).", "r²SCAN+rVV10 potentials and edges of a bulk crystal in our DFT code, 2 runs (4 atoms): 4 to 5 s each on 16 vCPUs (AMD EPYC).", "HSE06 band edges of a bulk crystal in our DFT code, 2 runs (4 atoms): 7 to 8 s each on 16 vCPUs (AMD EPYC).", "r²SCAN+rVV10 relaxation of a slab in our DFT code, 3 runs (96 to 204 atoms): 61 to 553 s each on 16 vCPUs (AMD EPYC, Intel Xeon).", "r²SCAN+rVV10 single point of a slab in our DFT code, 3 runs (96 to 204 atoms): 42 to 283 s each on 16 vCPUs (AMD EPYC)."]}